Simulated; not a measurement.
{"material": "P-4m2 InGaP₂(100) [zincblende (110)] on Pnma SrSnO₃(001)", "family": "junctions of semiconductors and insulators", "design": {"substrate": "SrSnO3", "film": "InGaP2", "fit": 1}, "method": "One abrupt interface between two stoichiometric slabs in vacuum, at 0 K, with the film strained to the substrate. Indices are on the axes of each space group's standard setting. Each crystal was relaxed beforehand in r²SCAN+rVV10 in VASP. The learned potential PET-MAD ranked its faces and endings, and with D3 chose the arrangement, and but for magnetic metals and some other magnets set the film's thinning and inner displacements and each slab's far face, which DFT holds as they are. r²SCAN+rVV10 in our DFT code (PAW, 480 eV, dipole correction) relaxed up to 6 Å on each side of the interface, and the same atoms of each slab alone, for up to three pairs of endings. The values are those of the pair with the highest work of separation less the cost of its two cuts, which is the potential's less what the bare slabs gain in DFT. Band edges are those of the unstrained bulk crystals in HSE06, plus any spin–orbit shift from r²SCAN in VASP, lined up by the atoms' potentials in each slab's middle, and followed to the interface along any field there.", "check_against_measurements": {"summary": "The valence offsets were compared with published measurements on 103 pairs, whatever face was measured, and the conduction offsets on 40, many of them derived from measured gaps. They were 0.91 and 0.93 eV off (root mean square). Half of the valence offsets were within 0.38 eV, but 19 missed by over 1 eV, and the worst by 3.9 eV. Sorted afterwards, those with a face that is said to be made neutral by a partly filled plane, or with a warning of a field, did no better than predicting no change, and those with a gap of over 6 eV were about 1.2 eV off. The work and the dipole are unchecked. About a fifth of the library was added after this comparison: most of its magnets, ordered alloys and semimetals, every crystal of over 24 atoms, and those with Pr, Nd or a noble gas.", "properties": {"valence offset": {"bar": "missed, with a mean error in a change of 0.92 eV, against a bar of 0.35 and 1.76 for predicting no change", "least_change_taken_as_resolved": "0.95 eV"}, "conduction offset": {"bar": "missed, with a mean error in a change of 0.70 eV, against a bar of 0.35 and 1.42 for predicting no change", "least_change_taken_as_resolved": "0.95 eV"}}}, "warnings": ["Under this face, InGaP₂'s ordered cell has planes with unlike shares of In and Ga, where a random alloy's are alike. So its bare levels and the values belong to this ordering and ending, and needn't be the alloy's.", "InGaP₂ is a small ordered cell, which stands for a crystal whose mixed atoms are usually disordered. Its gap and band edges may differ from a random one's by a few tenths of an eV.", "Nothing tests how far the two crystals would react in time, or whether this interface could be grown. Other faces, endings or oxygen contents can give very different values."], "caution": "Some of these results are doubtful; see the notes after them.", "substrate": {"formula": "SrSnO3", "space_group": "Pnma", "lattice_lengths_A": [5.719, 8.081, 5.718], "face": "(001)", "cells_in_the_ending": 1, "outer_planes_before_relaxing": "O, O at 0.4 Å, O at 1.2 Å, Sr₂Sn₂ at 1.6 Å (the cut goes through a plane of O₂, and leaves it partly filled, with O)", "on_the_relaxed_bare_face": "each element's outermost atom lies at a depth of 0.0 Å for O, 0.9 Å for Sr and 1.2 Å for Sn", "hse06_gap_eV": 3.57, "r2scan_rvv10_gap_without_spin_orbit_coupling_eV": 2.65, "spin_orbit_coupling_included": true, "bare_ionisation_energy_eV": 7.94, "bare_electron_affinity_eV": 4.37}, "film": {"formula": "InGaP2", "space_group": "P-4m2", "lattice_lengths_A": [3.985, 3.985, 5.709], "face": "(100)", "cells_in_the_ending": 1, "outer_planes_before_relaxing": "GaP, InP at 2.0 Å", "on_the_relaxed_bare_face": "each element's outermost atom lies at a depth of 0.0 Å for P, 0.7 Å for Ga and 2.1 Å for In", "note": "The lattice lengths are the unstrained crystal's, and the bare levels the strained film's.", "hse06_gap_eV": 1.78, "r2scan_rvv10_gap_without_spin_orbit_coupling_eV": 1.39, "spin_orbit_coupling_included": true, "bare_ionisation_energy_eV": 5.78, "bare_electron_affinity_eV": 4.0}, "fit": "2 cells of InGaP₂(100) on 1 of SrSnO₃(001), with [001] along [100], in 46.2 Å² and 118 atoms; the film is strained by +1.4% and +0.2% in the plane and −0.2% along its normal", "values": {"valence_offset_eV": 2.58, "conduction_offset_eV": 0.79, "work_of_separation_J_per_m2": 1.6, "shortest_distance_across_A": 1.61, "interface_dipole_eV": 0.42, "alignment": "staggered (type II), with the lower conduction edge in SrSnO₃ and the higher valence edge in InGaP₂"}, "standard_errors": {"work_of_separation_J_per_m2": 0.09, "valence_offset_eV": 0.38, "conduction_offset_eV": 0.38, "interface_dipole_eV": 0.59, "shortest_distance_across_A": 0.17}, "definitions": {"valence_offset_eV": "The film's valence edge less the substrate's.", "conduction_offset_eV": "The film's conduction edge less the substrate's.", "work_of_separation_J_per_m2": "The energy to part the interface into two relaxed slabs, with the film still strained.", "shortest_distance_across_A": "The shortest distance between an atom of the substrate and one of the film.", "interface_dipole_eV": "How far joining raises the film's levels against the substrate's, from where a common vacuum level puts them.", "standard_errors": "Rough allowances for tied endings, a field in a slab, charge in r²SCAN's bands or a semimetal's gap on the k-mesh. They aren't statistical, and leave out the method's own error."}, "search": ["the learned potential PET-MAD, with D3's dispersion, relaxed 64 placings of 4 pairs of endings, and has a work of separation of 1.71 J/m² for this one", "SrSnO₃ ends, before relaxing and in one cell of its face, in O, O at 0.4 Å, O at 1.2 Å, Sr₂Sn₂ at 1.6 Å (the cut goes through a plane of O₂, and leaves it partly filled, with O)", "InGaP₂ ends, before relaxing and in one cell of its face, in GaP, InP at 2.0 Å", "InGaP₂'s indices are on its ordered cell's axes, and its (100) is the (110) face of its parent zincblende"], "other_endings": ["in the same DFT with SrSnO₃ ending in O₂, O at 0.9 Å, Sr₂Sn₂ at 1.2 Å, O at 1.6 Å, which ranks 0.01 J/m² behind: valence offset +3.34 eV, conduction offset +1.54 eV, dipole +1.59 eV and work of separation 1.43 J/m², with a bare ionisation energy of 7.52 eV for SrSnO₃ and Ga–O nearest across (its joined cell's furthest atom, of O, moved 0.66 Å; less sure, for charge in r²SCAN's own bands)", "in the same DFT with SrSnO₃ ending in O₂, O at 0.9 Å, Sr₂Sn₂ at 1.2 Å, O at 1.6 Å and InGaP₂ ending in InP, GaP at 2.0 Å, which ranks 0.09 J/m² behind: valence offset +3.17 eV, conduction offset +1.38 eV, dipole +1.09 eV and work of separation 1.35 J/m², with a bare ionisation energy of 7.52 eV for SrSnO₃, a bare ionisation energy of 5.44 eV for InGaP₂ and In–O nearest across (its joined cell's furthest atom, of O, moved 0.53 Å)", "another pair of endings ties with the first, in this ranking or in the potential's alone, so its values could have come first"], "bonding": "shortest distance across 1.61 Å (P–O, the film's atom first); contacts within 1.17 times their covalent radii and 0.7 Å of both atoms' shortest: P–O 2.2 per nm² at 1.61 Å, Ga–O 4.3 per nm² at 1.88–1.93 Å, P–Sr 4.3 per nm² at 3.40–3.43 Å", "structure": {"cell_A": [[5.719, 0.0, 0.0], [0.0, 8.081, 0.0], [0.0, 0.0, 56.0]], "symbols": "O O O Sr Sn Sn Sr O O O O O O Sr Sn Sn Sr O O O O O O Sr Sn Sn Sr O O O O O O Sr Sn Sn Sr O O O O O O Sr Sn Sn Sr O O O O O O Sr Sn Sn Sr O O O O O O Sr Sn Sn Sr O O O In P Ga P In P Ga P In P Ga P In P Ga P In P Ga P In P Ga P In P Ga P In P Ga P In P Ga P In P Ga P In P Ga P In P Ga P", "substrate_atoms": 70, "positions_from_the_learned_potential_A": [[3.88, 4.15, 6.56], [1.74, 7.95, 6.66], [0.17, 2.07, 7.32], [2.86, 6.08, 7.65], [5.44, 4.01, 7.75], [0.16, 0.06, 7.79], [2.77, 2.09, 7.45], [5.6, 6.06, 7.99], [4.07, 0.27, 8.77], [4.22, 3.53, 9.23], [1.15, 0.19, 9.53], [1.37, 3.89, 9.06], [2.86, 6.06, 10.18], [5.65, 2.05, 10.59], [2.85, 4.03, 10.57], [2.88, 0.01, 10.56], [0.14, 6.07, 10.6], [2.81, 2.01, 10.99], [4.47, 7.8, 11.82], [4.47, 4.32, 11.82], [1.62, 7.8, 12.2], [1.62, 4.32, 12.2], [0.07, 2.02, 13.06], [3.01, 6.06, 13.41], [0.0, 4.04, 13.44], [0.0, 0.0, 13.44], [2.71, 2.02, 13.47], [5.65, 6.06, 13.82], [4.1, 0.28, 14.68], [4.1, 3.76, 14.68], [1.24, 0.28, 15.05], [1.24, 3.76, 15.05], [2.79, 6.06, 15.92], [5.57, 2.02, 16.27], [2.86, 4.04, 16.3], [2.86, 0.0, 16.3], [0.15, 6.06, 16.33], [2.93, 2.02, 16.68], [4.47, 7.8, 17.54], [4.47, 4.32, 17.54], [1.62, 7.8, 17.91], [1.62, 4.32, 17.91], [0.07, 2.02, 18.78], [3.01, 6.06, 19.13], [0.0, 4.04, 19.16], [0.0, 0.0, 19.16], [2.71, 2.02, 19.18], [5.65, 6.06, 19.54], [4.1, 0.28, 20.4], [4.1, 3.76, 20.4], [1.22, 0.24, 20.82], [1.25, 3.78, 20.76], [2.94, 6.08, 21.64], [5.54, 2.03, 21.83], [2.83, 4.05, 22.0], [2.85, 8.07, 22.03], [0.08, 6.07, 22.03], [2.97, 2.01, 22.35], [4.4, 7.87, 23.46], [4.37, 4.26, 23.35], [1.62, 7.6, 23.67], [1.52, 4.52, 23.52], [0.57, 1.97, 24.17], [3.06, 5.99, 24.83], [0.08, 3.88, 24.85], [0.1, 0.14, 24.89], [2.98, 1.98, 24.81], [5.43, 6.38, 25.72], [4.79, 1.21, 26.3], [2.55, 3.96, 26.21], [3.6, 8.06, 48.89], [4.93, 1.99, 49.44], [0.34, 2.0, 47.35], [1.65, 8.06, 47.33], [3.21, 8.06, 45.29], [4.76, 2.0, 45.32], [0.33, 1.99, 43.33], [1.63, 8.05, 43.33], [3.2, 8.06, 41.34], [4.73, 2.0, 41.34], [0.33, 1.99, 39.35], [1.63, 8.05, 39.36], [3.2, 8.06, 37.37], [4.73, 2.0, 37.37], [0.33, 1.99, 35.38], [1.63, 8.05, 35.38], [3.2, 8.06, 33.39], [4.73, 2.0, 33.39], [0.37, 2.0, 31.46], [1.66, 8.06, 31.37], [3.22, 0.0, 29.35], [4.71, 2.02, 29.56], [0.26, 1.8, 27.62], [1.79, 8.07, 27.28], [3.6, 4.02, 48.89], [4.93, 6.04, 49.44], [0.34, 6.04, 47.35], [1.65, 4.02, 47.33], [3.21, 4.02, 45.29], [4.76, 6.04, 45.32], [0.33, 6.03, 43.33], [1.63, 4.01, 43.33], [3.2, 4.02, 41.34], [4.73, 6.04, 41.34], [0.33, 6.03, 39.35], [1.63, 4.01, 39.36], [3.2, 4.02, 37.37], [4.73, 6.04, 37.37], [0.33, 6.03, 35.38], [1.63, 4.01, 35.38], [3.2, 4.02, 33.39], [4.73, 6.04, 33.39], [0.32, 6.06, 31.4], [1.62, 4.04, 31.43], [3.19, 4.03, 29.43], [4.72, 6.05, 29.4], [0.41, 6.15, 27.48], [1.56, 3.97, 27.47]], "relaxed_positions_A": [[3.88, 4.15, 6.56], [1.74, 7.95, 6.66], [0.17, 2.07, 7.32], [2.86, 6.08, 7.65], [5.44, 4.01, 7.75], [0.16, 0.06, 7.79], [2.77, 2.09, 7.45], [5.6, 6.06, 7.99], [4.07, 0.27, 8.77], [4.22, 3.53, 9.23], [1.15, 0.19, 9.53], [1.37, 3.89, 9.06], [2.86, 6.06, 10.18], [5.65, 2.05, 10.59], [2.85, 4.03, 10.57], [2.88, 0.01, 10.56], [0.14, 6.07, 10.6], [2.81, 2.01, 10.99], [4.47, 7.8, 11.82], [4.47, 4.32, 11.82], [1.62, 7.8, 12.2], [1.62, 4.32, 12.2], [0.07, 2.02, 13.06], [3.01, 6.06, 13.41], [0.0, 4.04, 13.44], [0.0, 0.0, 13.44], [2.71, 2.02, 13.47], [5.65, 6.06, 13.82], [4.1, 0.28, 14.68], [4.1, 3.76, 14.68], [1.24, 0.28, 15.05], [1.24, 3.76, 15.05], [2.79, 6.06, 15.92], [5.57, 2.02, 16.27], [2.86, 4.04, 16.3], [2.86, 0.0, 16.3], [0.15, 6.06, 16.33], [2.93, 2.02, 16.68], [4.47, 7.8, 17.54], [4.47, 4.32, 17.54], [1.62, 7.8, 17.91], [1.62, 4.32, 17.91], [0.07, 2.02, 18.78], [3.01, 6.06, 19.13], [0.0, 4.04, 19.16], [0.0, 0.0, 19.16], [2.71, 2.02, 19.18], [5.65, 6.06, 19.54], [4.1, 0.28, 20.4], [4.1, 3.76, 20.4], [1.23, 0.25, 20.79], [1.26, 3.77, 20.74], [2.95, 6.08, 21.61], [5.54, 2.04, 21.87], [2.83, 4.06, 22.0], [2.84, 8.07, 22.04], [0.06, 6.07, 22.05], [2.96, 2.01, 22.34], [4.4, 7.89, 23.46], [4.37, 4.25, 23.32], [1.6, 7.57, 23.64], [1.5, 4.52, 23.49], [0.6, 1.96, 24.17], [3.05, 5.98, 24.87], [0.09, 3.88, 24.86], [0.11, 0.14, 24.91], [3.0, 1.99, 24.83], [5.41, 6.4, 25.73], [4.79, 1.23, 26.29], [2.43, 3.95, 26.16], [3.6, 8.05, 48.93], [4.94, 1.99, 49.48], [0.35, 1.99, 47.38], [1.65, 8.05, 47.36], [3.21, 8.06, 45.33], [4.76, 1.99, 45.36], [0.34, 1.99, 43.37], [1.63, 8.05, 43.37], [3.2, 8.06, 41.38], [4.74, 2.0, 41.38], [0.34, 1.99, 39.39], [1.63, 8.05, 39.39], [3.2, 8.06, 37.41], [4.74, 2.0, 37.4], [0.34, 1.99, 35.42], [1.63, 8.05, 35.42], [3.2, 8.06, 33.43], [4.74, 2.0, 33.43], [0.37, 2.0, 31.49], [1.64, 8.05, 31.41], [3.21, -0.02, 29.4], [4.71, 2.0, 29.59], [0.25, 1.79, 27.65], [1.8, 8.07, 27.29], [3.6, 4.01, 48.93], [4.94, 6.03, 49.48], [0.35, 6.03, 47.38], [1.65, 4.01, 47.36], [3.21, 4.01, 45.33], [4.76, 6.04, 45.36], [0.34, 6.03, 43.37], [1.63, 4.01, 43.37], [3.2, 4.02, 41.38], [4.74, 6.04, 41.38], [0.34, 6.03, 39.39], [1.63, 4.01, 39.39], [3.2, 4.02, 37.41], [4.74, 6.04, 37.4], [0.34, 6.03, 35.42], [1.63, 4.01, 35.42], [3.2, 4.02, 33.43], [4.74, 6.04, 33.43], [0.33, 6.04, 31.43], [1.64, 4.03, 31.44], [3.19, 4.02, 29.43], [4.73, 6.04, 29.43], [0.4, 6.14, 27.5], [1.53, 3.95, 27.5]], "largest_force_eV_per_A": 0.063}, "notes_on_the_results": {"warnings": ["SrSnO₃'s bare levels, and so the dipole, are those of its partly filled plane, and may be far from a real surface's. So may the line-up, where the crystals hardly bond.", "The joined cell has rearranged, moving an atom of O in SrSnO₃ by 1.2 Å, and another search could end elsewhere.", "The crystals have begun to react or mix, and the values include that. These atoms have lost at least half of their shortest bonds to their own crystal, and are bonded to the other: 1 O of SrSnO₃ (from Sn to Ga)."]}, "run_times": ["structure search with the learned potential PET-MAD and D3 (118 atoms): 323 s on 16 vCPUs (AMD EPYC).", "r²SCAN+rVV10 potentials and edges of a bulk crystal in our DFT code, 2 runs (4 to 20 atoms): 5 to 15 s each on 16 vCPUs (AMD EPYC).", "HSE06 band edges of a bulk crystal in our DFT code (20 atoms): 12 s on 60 vCPUs (AMD EPYC).", "HSE06 band edges of a bulk crystal in our DFT code (4 atoms): 8 s on 16 vCPUs (AMD EPYC).", "r²SCAN+rVV10 relaxation of a slab in our DFT code, 7 runs (48 to 118 atoms): 24 to 235 s each on 16 vCPUs (AMD EPYC, Intel Xeon).", "r²SCAN+rVV10 single point of a slab in our DFT code, 7 runs (48 to 118 atoms): 22 to 210 s each on 16 vCPUs (AMD EPYC, Intel Xeon)."]}